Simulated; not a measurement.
{"formula": "Cm2SiO4(CO3)", "space_group": "P-1", "property": "orbital make-up of the electronic states", "method": {"name": "r²SCAN, with Löwdin's projections of the states", "program": "our DFT code", "known_error": "In our tests on 61 crystals, our DFT code and VASP agreed within 0.05 eV on a centre and 1 point on a share nine times in ten, but another choice of orbitals often changes a share by 10 to 60% of itself, and typically moves a centre by 0.1 eV, or by 0.3 for an early metal's d and 0.7 for a metal's p."}, "notes": ["Our DFT code projects the states on free atoms' orbitals, made orthogonal by Löwdin's method, and our own script averages over energy, so counts and shares are approximate.", "A shell's centre is the mean energy of the middle 80% of its filled states, over all its element's atoms, and its marks are the means around their 10% and 90% points. Its count includes its share of the bonds, so a formally empty shell has one too.", "What a shell has below the lowest energy that is counted, as in the 2s bands of N, O and F, is left out, so its count can be short.", "Energies are from the valence-band top, and states are counted down to −12 eV. A shell may have gaps between its marks, so its centre is a mean and needn't be a level. Weight in a distant band can pull a mark far out, and the centre too.", "In reality the 5f states of Cm are much changed by spin–orbit coupling and by correlation, which are left out, so their figures are only a rough guide.", "The shares of the highest filled and the lowest empty state are means over any states that are degenerate with them. Those within 0.3 eV can differ, since a flatter band nearby can outweigh that state.", "The rest of the states lies in shells that aren't named, such as most elements' outer s, or in no orbital, as between the atoms. Most metals' empty p shells aren't projected on, so their neighbours' counts and shares take in part of that weight.", "The d shell of Cm is wide enough to take in part of the neighbours' states, so its weight in the filled states can be too high.", "The remaining notes are on the crystal's structure and ground state.", "Nearly all the compounds of Cm from which the hull is built are copies of like elements' compounds, so a missing competing phase is likelier than usual.", "The gap in r²SCAN is typically 20 to 30% too narrow, by our tests.", "With spin–orbit coupling a gap in r²SCAN is usually too narrow, so it needn't be nearer the real one than the gap without.", "r²SCAN can choose the wrong magnetic order, or give one to a crystal that really has none."], "structure": {"cell": {"a": 6.616, "b": 6.666, "c": 6.86, "alpha": 94.15, "beta": 117.44, "gamma": 91.56}, "sites": [["Cm", "2i", 0.2195, 0.3591, 0.2944], ["Cm", "2i", 0.247, 0.0945, 0.7939], ["Si", "2i", 0.2487, 0.8499, 0.2703], ["C", "2i", 0.317, 0.5947, 0.7668], ["O", "2i", -0.0071, 0.2728, 0.9073], ["O", "2i", 0.174, 0.7249, 0.7528], ["O", "2i", 0.1661, 0.0213, 0.4012], ["O", "2i", 0.238, 0.4185, 0.6611], ["O", "2i", 0.4007, 0.6867, 0.4298], ["O", "2i", 0.3759, 0.9679, 0.1534], ["O", "2i", 0.4682, 0.3624, 0.1194]], "relaxed_in": "r²SCAN", "starting_structure": "a guess, made by putting other elements into another crystal's structure, with its cell estimated from like compounds, by learned potentials and a fit to DFT's volumes"}, "values": {"filled_shells": {"Cm 6d": {"electrons_per_atom": 1.1, "centre_eV": -3.64, "lower_mark_eV": -7.1, "upper_mark_eV": -1.3}, "Cm 5f": {"electrons_per_atom": 7.1, "centre_eV": -0.73, "lower_mark_eV": -2.0, "upper_mark_eV": -0.3}, "Si 3p": {"electrons_per_atom": 0.9, "centre_eV": -4.34, "lower_mark_eV": -4.9, "upper_mark_eV": -2.6}, "C 2p": {"electrons_per_atom": 1.4, "centre_eV": -6.51, "lower_mark_eV": -7.1, "upper_mark_eV": -5.2}, "O 2p": {"electrons_per_atom": 4.9, "centre_eV": -3.05, "lower_mark_eV": -6.7, "upper_mark_eV": -0.8}}, "shares_within_0.3_eV_of_the_valence_band_top_percent": {"Cm 5f": 59, "O 2p": 38, "Cm 6d": 2, "the rest": 1}, "shares_within_0.3_eV_of_the_conduction_band_bottom_percent": {"Cm 5f": 94, "Cm 6d": 2, "O 2p": 1, "C 2p": 1, "the rest": 1}, "shares_of_the_highest_filled_state_percent": {"Cm 5f": 52, "O 2p": 46, "Cm 6d": 2, "the rest": 1}, "shares_of_the_lowest_empty_state_percent": {"Cm 5f": 89, "Cm 6d": 8, "O 2p": 1, "the rest": 1}}, "ground_state": {"method": "r²SCAN", "program": "our DFT code", "energy_above_hull_meV_per_atom": 0, "magnetic_order": "antiferromagnetic"}, "run_times": {"this_property": ["Our DFT code, r²SCAN single point with density of states (22 atoms, 80 k-points, 810-point k-mesh for the density of states, spin-polarised): 8.4 min on 16 vCPUs (Intel Xeon)."]}}